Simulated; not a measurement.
{"property": "cleavage", "host": "HfO2", "host_structure": "baddeleyite", "plane": "(1 1 1)", "series": ["The cleavage of baddeleyite HfO2", "The cleavage of baddeleyite crystals on (1 1 1)"], "definition": "The work of separation is the energy to part the crystal at a cut, per unit area, and so is the sum of the two new faces' energies. The rigid one moves the two sides apart with no atom relaxed, and the traction is its slope with the opening. The cut is the one with the lowest relaxed work that was found in the plane's own cell, and the lowest work also counts any wider cell that was searched. Griffith's toughness is the stress intensity at which a sharp mode-I crack on this plane releases the lowest work, by anisotropic elasticity in plane strain. It is given as a range over the directions of the crack's front. It leaves out lattice trapping and plastic flow, so a ductile metal's real toughness is far higher. The z axis is the plane's normal, so a slab's upper face is (1 1 1).", "method": "r²SCAN in VASP 6.6.1 (a patched build), on 72 atoms that are 16.9 Å thick, in a cell of 7.28 × 7.40 Å at 115°, with about 12.5 Å of vacuum once they're apart. The learned potential PET-MAD ranked 21 cuts of the plane's own cell, and searched the lowest for other forms, in 128 relaxations from shakes and bursts of heat. No wider cell was searched. r²SCAN then relaxed the starts that are listed, and every value and structure here is DFT's. No atom was added or removed, and a reconstruction of a longer period would be missed. Forms in which N or O pairs as in a molecule were left out, where there was any other. Proposed forms in which a layer peels off were left out, since in a metastable crystal they begin another phase. So were clean faces on which the search's heat or hard shakes had put an atom on another element's site, or sunk one metal below another, which takes diffusion. The slab's middle, with 20 of its atoms, was held as in the crystal. The rest was relaxed on 4 k-points, and the energy is on 12 k-points, with Gaussian smearing of 0.07 eV and, where its faces differ, a dipole correction. A relaxation had that only if the slab has a gap and its two vacuum levels differ by over 1 eV. The closed cell has the same points in the plane, and its cut was opened by lengthening its third vector. All values are from plane waves to 600 eV and the PAW datasets Hf_sv_GW and O_GW_new. Stresses were corrected for the basis's Pulay stress. Moments, parallel on each face, were tried on the atoms that lose bonds, in the rigid cut and in any low slab with a gap under 0.6 eV. A magnetic state is given if it's over 4 meV lower, so where moments are just setting in, a traction can be too high by a few per cent of the peak. PBEsol and r²SCAN+rVV10 repeated the key energies, and the traction at r²SCAN's peak, as single points on its structures, strained to their own lattices, but for r²SCAN+rVV10, which is on r²SCAN's. HSE06 repeated the relaxed work on the unstrained structures and 4 k-points, with r²SCAN's change to the finer mesh added. The other functionals had the starting moments of r²SCAN's magnetic states, and tried no others. Bader's charges are from critic2. Neighbours are listed out to 2.49 Å, or to 1.22 times the nearest one's distance if that is more, and gaps are those on the k-mesh. There is no spin–orbit coupling, zero-point motion or temperature.", "known_errors": "On the cases calculated so far, the main method missed its check against published measurements, most of them taken from abstracts or at second hand: Griffith's toughness was off by 31% (0.18 MPa√m) at the median of 37 measured planes of brittle crystals, and too low in 25, and the order was right in 92% of the pairs whose measurements differ by over 30%. The plane of lowest toughness was one that is seen to cleave most readily in 36 of 47 crystals. In a sample of planes, a finer k-mesh or a thicker slab moved the work by under 1%, but by 3% where a face reconstructs deeply. Single points in a second code, our DFT code, on the same structures gave most works within 2%, and all within about 4%. With dispersion a slab still attracts its images: twice the vacuum raised such functionals' works by up to 0.013 J/m², which is 3% of a layered crystal's. A harder search of the wider cells was then added wherever a wider form competes, except in metallic elements, but such a plane may have a still lower one. The traction is that of the cut of the lowest rigid work, and on the learned potential another cut's peak is over 10% lower in 4% of planes.", "doubts": ["Some of these results are doubtful; see the notes after them."], "rigid_work_of_separation_J_per_m2": {"r2SCAN": 3.66, "PBEsol": 3.44, "r2SCAN+rVV10": 4.13}, "relaxed_work_of_separation_J_per_m2": {"r2SCAN": 2.99, "PBEsol": 2.81, "r2SCAN+rVV10": 3.47, "HSE06": 2.72}, "agreement_on_the_lowest_work": "The methods span 0.75 J/m², or 25% of their mean size.", "peak_traction_GPa": {"r2SCAN": 31.3, "PBEsol": 30.3, "r2SCAN+rVV10": 32.9}, "agreement_on_the_traction": "The methods span 2.6 GPa, or 8% of their mean size.", "opening_at_the_peak_r2SCAN_ang": 0.41, "Griffith_toughness_r2SCAN_MPa_sqrt_m": [0.95, 0.99], "stiffness_along_the_normal_r2SCAN_GPa": 380, "cut": {"bonds_broken_in_the_cell": "2 Hf–O of 2.05 Å, 4 Hf–O of 2.14 Å, 2 Hf–O of 2.24 Å, 2 O–O of 2.53 Å, 2 O–O of 2.57 Å", "outermost_atoms": "1 O on both faces", "gap_between_its_atomic_planes_ang": 0.44, "bonds_broken_per_nm2": 24.5, "rigid_work_per_broken_bond_r2SCAN_eV": 0.93}, "perfect_crystal_r2SCAN": {"space_group": "P2_1/c (14)", "conventional_cell_to_which_the_indices_refer": {"a_ang": 5.109, "b_ang": 5.18, "c_ang": 5.281, "beta": 99.51}, "gap_eV": 4.55, "atoms": [{"element": "O", "neighbours_ang": "2 Hf at 2.047, 1 Hf at 2.136", "bader_charge_e": -1.3}, {"element": "O", "neighbours_ang": "1 Hf at 2.139, 1 Hf at 2.163, 2 Hf at 2.235, 1 O at 2.530, 1 O at 2.565", "bader_charge_e": -1.36}, {"element": "Hf", "neighbours_ang": "2 O at 2.047, 2 O at 2.137, 1 O at 2.163, 2 O at 2.235", "bader_charge_e": 2.66}]}, "rigid_opening_r2SCAN": {"columns": ["opening_ang", "energy_J_per_m2", "traction_GPa", "gap_eV"], "rows": ["0 | 0.0 | 0.0 | 4.54", "0.15 | 0.182 | 21.5 | 4.47", "0.3 | 0.578 | 29.9 | 4.32", "0.41 | 0.917 | 31.3 | 4.21", "0.45 | 1.041 | 31.1 | 4.17", "0.6 | 1.494 | 28.9 | 4.04", "0.8 | 2.021 | 23.8 | 3.92", "1.05 | 2.531 | 17.2 | 3.82", "1.4 | 3.001 | 10.2 | 3.74", "1.9 | 3.355 | 4.71 | 3.67", "2.6 | 3.556 | 1.65 | 3.63", "3.6 | 3.638 | 0.39 | 3.61", "apart | 3.66 | – | 3.6"]}, "starts_on_the_coarser_mesh_r2SCAN": [{"start": "the rigid cut", "work_J_per_m2": 2.99, "ended": "as the one given"}, {"start": "the rigid cut", "cut": {"bonds_broken_in_the_cell": "1 Hf–O of 2.04 Å, 3 Hf–O of 2.05 Å, 2 Hf–O of 2.14 Å, 1 Hf–O of 2.16 Å, 1 Hf–O of 2.23 Å, 3 Hf–O of 2.24 Å, 2 O–O of 2.53 Å, 1 O–O of 2.57 Å", "outermost_atoms": "1 O on both faces", "shape": "the sides interlock by 1.18 Å"}, "ended": "unconverged"}, {"start": "a shake of the best", "work_J_per_m2": 2.99}], "relaxed_slab_r2SCAN": {"slab_gap_eV": 4.49, "ionisation_energy_of_the_highest_filled_level_which_may_be_a_surface_state_eV": 7.14, "outermost_atoms_of_either_face": [{"element": "O", "depth_ang": 0.0, "moved_outwards_ang": -0.09, "moved_sideways_ang": 0.01, "neighbours_ang": "1 Hf at 1.973, 1 Hf at 1.986", "bader_charge_e": -1.24}, {"element": "O", "depth_ang": 0.27, "moved_outwards_ang": -0.1, "moved_sideways_ang": 0.07, "neighbours_ang": "1 Hf at 2.138, 2 Hf at 2.164, 1 O at 2.466, 1 O at 2.601", "bader_charge_e": -1.33}, {"element": "O", "depth_ang": 0.34, "moved_outwards_ang": 0.06, "moved_sideways_ang": 0.21, "neighbours_ang": "1 Hf at 1.964, 1 Hf at 2.050", "bader_charge_e": -1.28}, {"element": "O", "depth_ang": 0.53, "moved_outwards_ang": 0.05, "moved_sideways_ang": 0.13, "neighbours_ang": "1 Hf at 2.132, 1 Hf at 2.187, 1 Hf at 2.283", "bader_charge_e": -1.36}, {"element": "Hf", "depth_ang": 0.95, "moved_outwards_ang": -0.01, "moved_sideways_ang": 0.08, "neighbours_ang": "1 O at 1.973, 1 O at 2.050, 1 O at 2.101, 1 O at 2.132, 1 O at 2.270, 1 O at 2.321", "bader_charge_e": 2.62}], "structure": {"cell_ang": [[7.275, 0.0, 0.0], [-3.076, 6.728, 0.0], [0.0, 0.0, 29.0]], "atoms_ang": ["O 0.865 3.174 6.342", "O 5.251 3.878 6.613", "O 3.156 1.340 6.678", "O -0.640 0.487 6.870", "Hf 1.203 1.476 7.287", "Hf 4.911 1.902 7.357", "Hf -4.342 -2.323 7.531", "Hf -0.363 -1.549 7.619", "O 1.547 -0.670 7.943", "O -2.418 -1.571 7.990", "O -4.633 -4.100 8.461", "O -0.290 -3.410 8.605", "O -2.646 0.915 9.119", "O 1.726 1.582 9.320", "O -0.440 -0.859 9.548", "O -4.320 -1.855 9.728", "Hf -2.457 -0.877 10.049", "Hf 1.464 -0.385 10.173", "Hf -7.877 -4.415 10.334", "Hf -4.002 -3.942 10.449", "O -2.107 -2.962 10.775", "O -5.986 -3.995 10.966", "O -8.196 -6.393 11.174", "O -3.748 -5.698 11.430", "O -6.288 -1.414 11.888", "O -1.859 -0.707 12.124", "O -4.067 -3.059 12.370", "O -7.944 -4.131 12.550", "Hf -6.043 -3.164 12.910", "Hf -2.163 -2.669 12.998", "Hf -11.472 -6.721 13.146", "Hf -7.592 -6.225 13.234", "O -5.691 -5.258 13.594", "O -9.567 -6.331 13.774", "O -11.778 -8.683 14.003", "O -7.326 -7.970 14.262", "O -9.896 -3.722 14.698", "O -5.443 -3.009 14.957", "O -7.654 -5.361 15.186", "O -11.531 -6.433 15.366", "Hf -9.630 -5.467 15.726", "Hf -5.750 -4.971 15.814", "Hf -15.059 -9.023 15.962", "Hf -11.179 -8.528 16.050", "O -9.278 -7.561 16.410", "O -13.155 -8.633 16.590", "O -15.363 -10.985 16.836", "O -10.933 -10.277 17.072", "O -13.474 -5.993 17.530", "O -9.026 -5.299 17.786", "O -11.235 -7.697 17.994", "O -15.114 -8.730 18.185", "Hf -13.220 -7.749 18.511", "Hf -9.345 -7.277 18.626", "Hf -18.686 -11.307 18.787", "Hf -14.765 -10.814 18.911", "O -12.902 -9.836 19.233", "O -16.781 -10.833 19.412", "O -18.948 -13.274 19.640", "O -14.576 -12.607 19.841", "O -16.932 -8.281 20.355", "O -12.588 -7.592 20.499", "O -14.804 -10.121 20.970", "O -18.769 -11.021 21.017", "Hf -16.859 -10.143 21.341", "Hf -12.879 -9.369 21.429", "Hf -22.133 -13.594 21.603", "Hf -18.425 -13.167 21.673", "O -16.582 -12.179 22.090", "O -20.378 -13.032 22.282", "O -22.473 -15.570 22.347", "O -18.087 -14.866 22.618"]}}, "notes_on_the_results": {"doubts": ["One of the structures that were tried didn't converge, or ran out of time, so a lower one may have been missed."]}, "run_times": ["r²SCAN relaxation of the crystal, in VASP (12 atoms): 410 s on 32 vCPUs (AMD EPYC).", "a search of cuts and their faces on the learned potential PET-MAD (72 atoms): 903 s on 16 vCPUs (AMD EPYC).", "r²SCAN relaxation of a slab, in VASP, 2 runs (72 atoms): 3,501 to 4,421 s each on 32 vCPUs (AMD EPYC, Intel Xeon).", "r²SCAN relaxation of a slab, from a shake, in VASP (72 atoms): 6,391 s on 32 vCPUs (AMD EPYC).", "r²SCAN single point of a slab, in VASP, 5 runs (72 atoms): 928 to 7,263 s each on 32 vCPUs (AMD EPYC, Intel Xeon).", "r²SCAN single point of the closed cell, in VASP, 2 runs (72 atoms): 503 to 846 s each on 32 vCPUs (AMD EPYC).", "r²SCAN single point of a partly opened cut, in VASP, 11 runs (72 atoms): 495 to 1,183 s each on 32 vCPUs (AMD EPYC, Intel Xeon).", "PBEsol relaxation of the crystal, in VASP (12 atoms): 222 s on 32 vCPUs (AMD EPYC).", "PBEsol single point of the closed cell, in VASP (72 atoms): 685 s on 32 vCPUs (AMD EPYC).", "PBEsol single point of a slab, in VASP, 2 runs (72 atoms): 1,780 to 2,833 s each on 32 vCPUs (AMD EPYC).", "PBEsol single point of a partly opened cut, in VASP (72 atoms): 622 s on 32 vCPUs (Intel Xeon).", "r²SCAN+rVV10 single point of the closed cell, in VASP (72 atoms): 851 s on 32 vCPUs (AMD EPYC).", "r²SCAN+rVV10 single point of a slab, in VASP, 2 runs (72 atoms): 1,656 to 1,923 s each on 32 vCPUs (AMD EPYC).", "r²SCAN+rVV10 single point of a partly opened cut, in VASP (72 atoms): 1,059 s on 32 vCPUs (AMD EPYC).", "HSE06 single point of the closed cell, in VASP (72 atoms): 6,759 s on 32 vCPUs (Intel Xeon).", "HSE06 single point of a slab, in VASP (72 atoms): 16,846 s on 32 vCPUs (AMD EPYC).", "r²SCAN phonons and stiffness of the unstrained crystal, in VASP (24 atoms): 1,465 s on 32 vCPUs (Intel Xeon)."]}